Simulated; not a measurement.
{"series": "Diffusion of Ti along grain boundaries of Co (fcc)", "what_changes": "the boundary", "about": "These values are gathered from the members' own records, and the series may have further members that aren't given here. A pair of members is compared in the methods that have both. The methods disagree on it if two put it in opposite orders, each by more than any stated margin, and it's otherwise too close to tell if one is within that margin. Signs are counted likewise. A percentage is null where the mean size is within the margin. Agreement between methods doesn't show that they're right.", "quantities": [{"quantity": "activation energy in the easiest direction, in eV", "methods_and_checks": ["Each activation energy counts from the lowest state in its own cell, so a boundary that binds the mover can have a higher one than the crystal and still carry more. H, B, C, N and O were made to travel only as interstitials. This sort missed its lab check, of activation energies in metals. Differences between guests in one metal were off by 0.41 eV, or 148% of their measured size. Differences between metals' self-diffusion were off by 0.50 eV, or 54% of their measured size. Most guests' measurements are of the triple product, which includes segregation, and were compared with the route's top over the guest in the perfect crystal. The median of three of our higher-energy boundaries stood for a polycrystal. Each was taken in its easiest direction, though a real polycrystal needs the harder ones too."], "members": [{"member": "Σ3 (111)[1-10] symmetric tilt boundary"}, {"member": "Σ11 (113)[1-10] symmetric tilt boundary"}, {"member": "Σ5 (310)[001] symmetric tilt boundary"}]}, {"quantity": "segregation energy of the lowest state, in eV (negative where it's bound)", "methods_and_checks": ["Each activation energy counts from the lowest state in its own cell, so a boundary that binds the mover can have a higher one than the crystal and still carry more. H, B, C, N and O were made to travel only as interstitials. This sort missed its lab check, of activation energies in metals. Differences between guests in one metal were off by 0.41 eV, or 148% of their measured size. Differences between metals' self-diffusion were off by 0.50 eV, or 54% of their measured size. Most guests' measurements are of the triple product, which includes segregation, and were compared with the route's top over the guest in the perfect crystal. The median of three of our higher-energy boundaries stood for a polycrystal. Each was taken in its easiest direction, though a real polycrystal needs the harder ones too."], "members": [{"member": "Σ3 (111)[1-10] symmetric tilt boundary"}, {"member": "Σ11 (113)[1-10] symmetric tilt boundary"}, {"member": "Σ5 (310)[001] symmetric tilt boundary"}]}, {"quantity": "activation energy in the easiest direction less the perfect crystal's, in eV", "methods_and_checks": ["Each activation energy counts from the lowest state in its own cell, so a boundary that binds the mover can have a higher one than the crystal and still carry more. H, B, C, N and O were made to travel only as interstitials. This sort missed its lab check, of activation energies in metals. Differences between guests in one metal were off by 0.41 eV, or 148% of their measured size. Differences between metals' self-diffusion were off by 0.50 eV, or 54% of their measured size. Most guests' measurements are of the triple product, which includes segregation, and were compared with the route's top over the guest in the perfect crystal. The median of three of our higher-energy boundaries stood for a polycrystal. Each was taken in its easiest direction, though a real polycrystal needs the harder ones too."], "members": [{"member": "Σ3 (111)[1-10] symmetric tilt boundary"}, {"member": "Σ11 (113)[1-10] symmetric tilt boundary"}, {"member": "Σ5 (310)[001] symmetric tilt boundary"}]}, {"quantity": "activation energy of that mover's dilute flux in the easiest direction less the perfect crystal's, in eV (with the segregation energy counted)", "methods_and_checks": ["Each activation energy counts from the lowest state in its own cell, so a boundary that binds the mover can have a higher one than the crystal and still carry more. H, B, C, N and O were made to travel only as interstitials. This sort missed its lab check, of activation energies in metals. Differences between guests in one metal were off by 0.41 eV, or 148% of their measured size. Differences between metals' self-diffusion were off by 0.50 eV, or 54% of their measured size. Most guests' measurements are of the triple product, which includes segregation, and were compared with the route's top over the guest in the perfect crystal. The median of three of our higher-energy boundaries stood for a polycrystal. Each was taken in its easiest direction, though a real polycrystal needs the harder ones too."], "members": [{"member": "Σ3 (111)[1-10] symmetric tilt boundary"}, {"member": "Σ11 (113)[1-10] symmetric tilt boundary"}, {"member": "Σ5 (310)[001] symmetric tilt boundary"}]}]}